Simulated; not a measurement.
{"material": "Pnnm CrB₄(100) on P-3m1 La₂O₃(0001)", "family": "metals on semiconductors and insulators", "design": {"substrate": "La2O3", "film": "CrB4", "fit": 1}, "method": "One abrupt interface between two stoichiometric slabs in vacuum, at 0 K, with the film strained to the substrate. Indices are on the axes of each space group's standard setting. Each crystal was relaxed beforehand in r²SCAN+rVV10 in VASP. The learned potential PET-MAD ranked its faces and endings, and with D3 chose the arrangement, and but for magnetic metals and some other magnets set the film's thinning and inner displacements and each slab's far face, which DFT holds as they are. r²SCAN+rVV10 in our DFT code (PAW, 480 eV, dipole correction) relaxed up to 6 Å on each side of the interface, and the same atoms of each slab alone, for up to three pairs of endings. The values are those of the pair with the highest work of separation less the cost of its two cuts, which is the potential's less what the bare slabs gain in DFT. Band edges are those of the unstrained bulk crystals in HSE06, plus any spin–orbit shift from r²SCAN in VASP, lined up by the atoms' potentials in each slab's middle, and followed to the interface along any field there.", "check_against_measurements": {"summary": "The barriers were compared with published measurements on 249 pairs, whatever face was measured and with a pair's two barriers related by its measured gap, and were 0.45 eV off for electrons and 0.53 for holes (root mean square), with the largest misses on wide gaps. Their differences between two substrates under one metal beat predicting none, though for electrons only narrowly without the gaps of over 5 eV, but those between two metals on one substrate didn't: they were 0.44 eV off against 0.38, though 70% of those measured at 0.2 eV or more had the right sign. The works were compared with those of 62 pairs, mostly from liquid drops on ceramics or glass and then raised by 28% (the median by which the solid metals' calculated surface energies exceed their liquids' measured surface tensions), and were 0.76 J/m² too high on average, most of all on nitrides, SiC and diamond, and their differences were worse than predicting none (1.04 against 0.54 J/m²). The dipole is unchecked. Where two metals' barriers were calculated to differ by 0.65 eV or more, the measured difference was typically a third of that, so a ranking of metals is the calculation's, and may not hold in real contacts. The 25 electron barriers that were calculated at 0.6 eV or less, with 1.5 eV or more for holes, were 0.5 eV too low on average. About a fifth of the library was added after this comparison: most of its magnets, ordered alloys and semimetals, every crystal of over 24 atoms, and those with Pr, Nd or a noble gas. Eleven electron barriers with those metals, seven of them Cr's, were then 0.77 eV off, or 0.43 without Cr on BN, which was 2.2 eV too low. Three more were stopped unfinished.", "properties": {"electron barrier": {"bar": "missed, with an error in a change of substrate of 0.63 eV, against a bar of 0.40 and 1.31 for predicting no change", "least_change_taken_as_resolved": "0.65 eV"}, "hole barrier": {"bar": "missed, with an error in a change of substrate of 0.80 eV, against a bar of 0.40 and 1.71 for predicting no change", "least_change_taken_as_resolved": "0.8 eV"}}, "failed": {"a barrier's change between two metals on one substrate": "an error of 0.44 eV, against a bar of 0.40 and 0.38 for predicting no change", "work of separation": "an error in a change of 1.04 J/m², against a bar of 0.45 and 0.54 for predicting no change"}}, "known_limit": "Against measurements of liquid metals on crystals with a gap, this method's works of separation did worse than predicting no change. They are those of ideal, clean faces, and can be many times the measured ones, above all on diamond, SiC and nitrides.", "warnings": ["Nothing tests how far the two crystals would react in time, or whether this interface could be grown. Other faces, endings or oxygen contents can give very different values."], "substrate": {"formula": "La2O3", "space_group": "P-3m1", "lattice_lengths_A": [3.924, 3.924, 6.077], "face": "(0001)", "cells_in_the_ending": 1, "outer_planes_before_relaxing": "O, La at 0.7 Å, O at 2.1 Å", "on_the_relaxed_bare_face": "each element's outermost atom lies at a depth of 0.0 Å for O and 0.6 Å for La", "hse06_gap_eV": 5.27, "r2scan_rvv10_gap_without_spin_orbit_coupling_eV": 4.18, "spin_orbit_coupling_included": true, "bare_ionisation_energy_eV": 6.37, "bare_electron_affinity_eV": 1.09}, "film": {"formula": "CrB4", "space_group": "Pnnm", "lattice_lengths_A": [4.706, 5.452, 2.845], "face": "(100)", "cells_in_the_ending": 1, "outer_planes_before_relaxing": "Cr, B₂ at 0.9 Å, B₂ at 1.4 Å, Cr at 2.4 Å", "on_the_relaxed_bare_face": "each element's outermost atom lies at a depth of 0.0 Å for Cr and 0.8 Å for B", "note": "The lattice lengths are the unstrained crystal's, and the bare levels the strained film's.", "bare_work_function_eV": 3.87}, "fit": "5 cells of CrB₄(100) on 6 of La₂O₃(0001), with [012] along [11-20], in 80.0 Å² and 215 atoms; the film is strained by +4.5% and −1.3% in the plane and −0.5% along its normal", "values": {"electron_barrier_eV": 1.83, "hole_barrier_eV": 3.45, "work_of_separation_J_per_m2": 2.1, "shortest_distance_across_A": 1.86, "interface_dipole_eV": 0.95}, "standard_errors": {}, "definitions": {"electron_barrier_eV": "The substrate's conduction edge less the Fermi level.", "hole_barrier_eV": "The Fermi level less the substrate's valence edge.", "work_of_separation_J_per_m2": "The energy to part the interface into two relaxed slabs, with the film still strained.", "shortest_distance_across_A": "The shortest distance between an atom of the substrate and one of the film.", "interface_dipole_eV": "How far joining raises the film's levels against the substrate's, from where a common vacuum level puts them."}, "search": ["the learned potential PET-MAD, with D3's dispersion, relaxed 48 placings of 3 pairs of endings, and has a work of separation of 2.29 J/m² for this one", "La₂O₃ ends, before relaxing and in one cell of its face, in O, La at 0.7 Å, O at 2.1 Å", "CrB₄ ends, before relaxing and in one cell of its face, in Cr, B₂ at 0.9 Å, B₂ at 1.4 Å, Cr at 2.4 Å"], "other_endings": ["in the same DFT with CrB₄ ending in B₂, B₂ at 0.7 Å, Cr at 1.6 Å, B₂ at 2.5 Å, which ranks 0.15 J/m² behind: electron barrier 2.63 eV, hole barrier 2.64 eV, dipole +1.28 eV and work of separation 1.92 J/m², with a bare work function of 5.00 eV for CrB₄ and B–O nearest across (its joined cell's furthest atom, of B, moved 1.88 Å; less sure, for a rearranged joined cell and a rearranged bare slab)", "in the same DFT with CrB₄ ending in B, B at 0.5 Å, Cr at 1.3 Å, B₂ at 2.2 Å (the cut goes through a plane of B₃, and leaves it partly filled, with B), which ranks 0.59 J/m² behind: electron barrier 1.59 eV, hole barrier 3.68 eV, dipole +2.12 eV and work of separation 1.34 J/m², with a bare work function of 4.80 eV for CrB₄ and B–O nearest across (its joined cell's furthest atom, of O, moved 1.71 Å; less sure, for a rearranged joined cell)"], "bonding": "shortest distance across 1.86 Å (Cr–O, the film's atom first); contacts within 1.17 times their covalent radii and 0.7 Å of both atoms' shortest: Cr–O 10.0 per nm² at 1.86–2.31 Å, B–La 8.7 per nm² at 2.93–3.23 Å", "structure": {"cell_A": [[-7.848, 0.0, 0.0], [1.962, -10.195, 0.0], [0.0, 0.0, 43.2]], "symbols": "O La O La O O La O La O O La O La O O La O La O O La O La O O La O La O O La O La O O La O La O O La O La O O La O La O O La O La O O La O La O O La O La O O La O La O O La O La O O La O La O O La O La O O La O La O B B B B Cr B B B B Cr B B B B Cr B B B B Cr B B B B Cr B B B B Cr B B B B Cr B B B B Cr B B B B Cr B B B B Cr B B B B Cr B B B B Cr B B B B Cr B B B B Cr B B B B Cr B B B B Cr B B B B Cr B B B B Cr B B B B Cr B B B B Cr B B B B Cr B B B B Cr B B B B Cr B B B B Cr B B B B Cr", "substrate_atoms": 90, "positions_from_the_learned_potential_A": [[-3.93, -4.53, 7.23], [-1.96, -5.67, 7.86], [-3.92, -6.79, 9.39], [-3.93, -4.53, 10.89], [-1.96, -5.66, 11.56], [-3.92, -4.53, 13.32], [-1.96, -5.66, 13.98], [-3.92, -6.8, 15.47], [-3.92, -4.53, 16.96], [-1.96, -5.66, 17.62], [-3.85, -4.56, 19.74], [-1.83, -5.83, 20.08], [-3.55, -7.14, 21.83], [-3.53, -4.7, 22.85], [-1.44, -5.86, 23.91], [-5.89, -1.14, 7.23], [-3.93, -2.27, 7.86], [-5.88, -3.39, 9.39], [-5.89, -1.13, 10.89], [-3.92, -2.26, 11.56], [-5.89, -1.13, 13.32], [-3.92, -2.27, 13.98], [-5.89, -3.4, 15.47], [-5.89, -1.13, 16.96], [-3.92, -2.27, 17.62], [-5.83, -1.08, 19.5], [-3.92, -2.28, 20.04], [-6.18, -3.13, 21.5], [-5.87, -1.08, 22.61], [-4.06, -2.5, 23.53], [-0.0, -4.53, 7.23], [-5.89, -5.67, 7.86], [0.0, -6.79, 9.39], [-0.0, -4.53, 10.89], [-5.88, -5.66, 11.56], [0.0, -4.53, 13.32], [-5.89, -5.66, 13.98], [0.0, -6.8, 15.47], [0.0, -4.53, 16.96], [-5.89, -5.66, 17.62], [-0.05, -4.51, 19.39], [-6.01, -5.56, 20.11], [0.07, -6.92, 21.24], [0.42, -4.2, 23.54], [-5.68, -5.5, 22.77], [-1.96, -1.14, 7.23], [-0.0, -2.27, 7.86], [-1.96, -3.39, 9.39], [-1.96, -1.13, 10.89], [0.0, -2.26, 11.56], [-1.96, -1.13, 13.32], [0.0, -2.27, 13.98], [-1.96, -3.4, 15.47], [-1.96, -1.13, 16.96], [0.0, -2.27, 17.62], [-2.06, -1.15, 19.39], [-0.08, -2.24, 20.06], [-1.74, -3.19, 21.95], [-1.9, -1.14, 23.36], [0.32, -1.86, 23.97], [-1.96, -7.93, 7.23], [-0.0, -9.07, 7.86], [-1.96, -10.19, 9.39], [-1.96, -7.93, 10.89], [0.0, -9.06, 11.56], [-1.96, -7.93, 13.32], [0.0, -9.06, 13.98], [-3.92, 0.0, 15.47], [-1.96, -7.93, 16.96], [0.0, -9.06, 17.62], [-1.96, -7.98, 19.34], [0.02, -9.07, 20.06], [-1.78, -10.1, 22.0], [-2.27, -8.23, 23.54], [0.13, -8.46, 24.07], [-5.89, -7.93, 7.23], [-3.93, -9.07, 7.86], [-5.88, -10.19, 9.39], [-5.89, -7.93, 10.89], [-3.92, -9.06, 11.56], [-5.89, -7.93, 13.32], [-3.92, -9.06, 13.98], [0.0, 0.0, 15.47], [-5.89, -7.93, 16.96], [-3.92, -9.06, 17.62], [-5.82, -7.87, 19.45], [-3.92, -8.99, 19.99], [1.81, -10.16, 21.5], [-5.94, -7.79, 22.72], [-4.78, -9.43, 24.02], [-3.88, -4.48, 35.97], [-6.38, -7.07, 35.73], [-5.52, -4.12, 35.89], [-6.69, -5.37, 35.53], [-4.24, -2.81, 34.76], [-5.72, -4.34, 33.99], [0.92, -5.58, 33.68], [-3.99, -4.58, 33.42], [1.16, -7.37, 33.15], [-5.24, -5.87, 32.39], [-3.79, -4.38, 31.61], [1.35, -7.18, 31.36], [-5.52, -4.12, 31.08], [-6.73, -5.4, 30.82], [-4.26, -2.82, 30.05], [-5.67, -4.28, 29.23], [0.96, -5.58, 29.03], [-3.95, -4.54, 28.63], [1.18, -7.35, 28.54], [-5.25, -5.9, 27.71], [-3.9, -4.5, 26.65], [1.3, -7.24, 26.64], [-5.6, -4.19, 26.17], [1.04, -5.49, 26.21], [-4.28, -2.75, 25.33], [-5.85, -2.44, 35.97], [-0.5, -5.03, 35.73], [0.36, -2.08, 35.89], [-0.81, -3.33, 35.53], [-6.21, -0.77, 34.76], [0.16, -2.3, 33.99], [-1.04, -3.54, 33.68], [-5.95, -2.54, 33.42], [-0.8, -5.33, 33.15], [0.65, -3.84, 32.39], [-5.75, -2.34, 31.61], [-0.61, -5.14, 31.36], [0.37, -2.08, 31.08], [-0.85, -3.36, 30.82], [-6.22, -0.78, 30.05], [0.2, -2.25, 29.26], [-1.03, -3.54, 29.03], [-5.92, -2.5, 28.66], [-0.76, -5.31, 28.59], [0.63, -3.85, 27.73], [-5.86, -2.44, 26.72], [-0.63, -5.23, 26.74], [0.3, -2.12, 26.45], [-0.96, -3.51, 26.31], [-6.4, -0.64, 25.4], [-1.92, -6.51, 35.97], [-4.42, -9.11, 35.73], [-3.56, -6.15, 35.89], [-4.73, -7.4, 35.53], [-2.28, -4.85, 34.76], [-3.76, -6.38, 33.99], [-4.97, -7.62, 33.68], [-2.03, -6.62, 33.42], [-4.73, -9.41, 33.15], [-3.28, -7.91, 32.39], [-1.83, -6.42, 31.61], [-4.54, -9.22, 31.36], [-3.56, -6.16, 31.08], [-4.77, -7.44, 30.82], [-2.3, -4.86, 30.05], [-3.72, -6.32, 29.24], [-4.95, -7.6, 29.03], [-1.99, -6.59, 28.7], [-4.71, -9.38, 28.58], [-3.29, -7.94, 27.77], [-1.9, -6.57, 26.84], [-4.59, -9.24, 26.74], [-3.62, -6.26, 26.23], [-4.85, -7.53, 26.29], [-2.16, -5.03, 25.46], [0.04, -8.55, 35.97], [-4.42, -0.95, 35.73], [-1.6, -8.19, 35.89], [-2.77, -9.44, 35.53], [-0.32, -6.89, 34.76], [-1.8, -8.42, 33.99], [-3.0, -9.66, 33.68], [-0.07, -8.66, 33.42], [-4.73, -1.25, 33.15], [-1.32, -9.95, 32.39], [0.13, -8.46, 31.61], [-4.54, -1.06, 31.36], [-1.59, -8.2, 31.08], [-2.81, -9.48, 30.82], [-0.34, -6.9, 30.05], [-1.77, -8.38, 29.27], [-2.99, -9.67, 29.03], [-0.04, -8.64, 28.69], [-4.71, -1.22, 28.55], [-1.34, -9.99, 27.75], [0.04, -8.57, 26.86], [-4.64, -1.09, 26.57], [-1.66, -8.3, 26.34], [-2.91, -9.54, 26.27], [-0.34, -6.97, 25.39], [0.04, -0.4, 35.97], [-2.46, -2.99, 35.73], [-1.6, -0.04, 35.89], [-2.77, -1.29, 35.53], [1.64, -8.93, 34.76], [-1.8, -0.26, 33.99], [-3.0, -1.5, 33.68], [-0.07, -0.5, 33.42], [-2.76, -3.29, 33.15], [-1.32, -1.8, 32.39], [-7.72, -0.3, 31.61], [-2.58, -3.1, 31.36], [-1.59, -0.04, 31.08], [-2.81, -1.32, 30.82], [1.63, -8.94, 30.05], [-1.77, -0.23, 29.27], [-3.0, -1.51, 29.02], [-0.05, -0.47, 28.7], [-2.73, -3.26, 28.56], [-1.34, -1.83, 27.73], [0.01, -0.37, 26.84], [-2.65, -3.18, 26.55], [-1.7, -0.12, 26.3], [-2.91, -1.4, 26.21], [1.62, -8.97, 25.43]], "relaxed_positions_A": [[-3.93, -4.53, 7.23], [-1.96, -5.67, 7.86], [-3.92, -6.79, 9.39], [-3.93, -4.53, 10.89], [-1.96, -5.66, 11.56], [-3.92, -4.53, 13.32], [-1.96, -5.66, 13.98], [-3.92, -6.8, 15.47], [-3.92, -4.53, 16.96], [-1.96, -5.66, 17.62], [-3.89, -4.57, 19.57], [-1.84, -5.78, 20.12], [-3.57, -7.12, 21.81], [-3.58, -4.69, 22.91], [-1.47, -5.84, 23.95], [-5.89, -1.14, 7.23], [-3.93, -2.27, 7.86], [-5.88, -3.39, 9.39], [-5.89, -1.13, 10.89], [-3.92, -2.26, 11.56], [-5.89, -1.13, 13.32], [-3.92, -2.27, 13.98], [-5.89, -3.4, 15.47], [-5.89, -1.13, 16.96], [-3.92, -2.27, 17.62], [-5.82, -1.09, 19.47], [-3.9, -2.32, 20.06], [-6.08, -3.15, 21.45], [-5.84, -1.1, 22.64], [-4.02, -2.45, 23.57], [-0.0, -4.53, 7.23], [-5.89, -5.67, 7.86], [0.0, -6.79, 9.39], [-0.0, -4.53, 10.89], [-5.88, -5.66, 11.56], [0.0, -4.53, 13.32], [-5.89, -5.66, 13.98], [0.0, -6.8, 15.47], [0.0, -4.53, 16.96], [-5.89, -5.66, 17.62], [-0.03, -4.51, 19.37], [-6.0, -5.57, 20.14], [0.02, -6.92, 21.27], [0.4, -4.24, 23.6], [-5.71, -5.53, 22.76], [-1.96, -1.14, 7.23], [-0.0, -2.27, 7.86], [-1.96, -3.39, 9.39], [-1.96, -1.13, 10.89], [0.0, -2.26, 11.56], [-1.96, -1.13, 13.32], [0.0, -2.27, 13.98], [-1.96, -3.4, 15.47], [-1.96, -1.13, 16.96], [0.0, -2.27, 17.62], [-2.04, -1.15, 19.38], [-0.07, -2.26, 20.1], [-1.84, -3.35, 21.73], [-1.91, -1.09, 23.48], [0.26, -1.9, 23.88], [-1.96, -7.93, 7.23], [-0.0, -9.07, 7.86], [-1.96, -10.19, 9.39], [-1.96, -7.93, 10.89], [0.0, -9.06, 11.56], [-1.96, -7.93, 13.32], [0.0, -9.06, 13.98], [-3.92, 0.0, 15.47], [-1.96, -7.93, 16.96], [0.0, -9.06, 17.62], [-1.97, -7.96, 19.33], [0.01, -9.06, 20.09], [-1.81, -10.05, 21.96], [-2.25, -8.18, 23.51], [0.12, -8.56, 24.04], [-5.89, -7.93, 7.23], [-3.93, -9.07, 7.86], [-5.88, -10.19, 9.39], [-5.89, -7.93, 10.89], [-3.92, -9.06, 11.56], [-5.89, -7.93, 13.32], [-3.92, -9.06, 13.98], [0.0, 0.0, 15.47], [-5.89, -7.93, 16.96], [-3.92, -9.06, 17.62], [-5.83, -7.87, 19.44], [-3.92, -9.0, 20.0], [1.89, -10.12, 21.46], [-5.94, -7.8, 22.76], [-4.76, -9.49, 24.08], [-3.9, -4.52, 36.02], [-6.39, -7.12, 35.78], [-5.53, -4.16, 35.94], [-6.71, -5.42, 35.58], [-4.26, -2.86, 34.81], [-5.73, -4.39, 34.04], [0.91, -5.63, 33.73], [-4.0, -4.63, 33.48], [1.15, -7.42, 33.2], [-5.25, -5.92, 32.44], [-3.8, -4.43, 31.66], [1.34, -7.23, 31.41], [-5.53, -4.17, 31.13], [-6.75, -5.45, 30.87], [-4.27, -2.87, 30.1], [-5.69, -4.35, 29.28], [0.94, -5.63, 29.05], [-3.97, -4.59, 28.68], [1.16, -7.4, 28.55], [-5.26, -5.94, 27.76], [-3.89, -4.51, 26.74], [1.32, -7.26, 26.63], [-5.57, -4.21, 26.22], [1.08, -5.52, 26.21], [-4.24, -2.79, 25.39], [-5.86, -2.49, 36.02], [-0.51, -5.08, 35.78], [0.35, -2.13, 35.94], [-0.82, -3.38, 35.58], [-6.22, -0.82, 34.81], [0.15, -2.35, 34.04], [-1.05, -3.59, 33.73], [-5.96, -2.59, 33.48], [-0.81, -5.38, 33.2], [0.63, -3.88, 32.44], [-5.77, -2.39, 31.66], [-0.63, -5.19, 31.41], [0.36, -2.13, 31.13], [-0.86, -3.41, 30.87], [-6.23, -0.83, 30.1], [0.18, -2.33, 29.3], [-1.03, -3.6, 29.05], [-5.93, -2.56, 28.69], [-0.78, -5.37, 28.57], [0.63, -3.91, 27.77], [-5.85, -2.47, 26.74], [-0.61, -5.27, 26.71], [0.3, -2.16, 26.5], [-0.97, -3.53, 26.3], [-6.39, -0.7, 25.45], [-1.93, -6.56, 36.02], [-4.43, -9.16, 35.78], [-3.57, -6.2, 35.94], [-4.74, -7.45, 35.58], [-2.3, -4.9, 34.81], [-3.77, -6.43, 34.04], [-4.98, -7.67, 33.73], [-2.04, -6.67, 33.48], [-4.74, -9.45, 33.2], [-3.29, -7.96, 32.44], [-1.84, -6.47, 31.66], [-4.55, -9.27, 31.41], [-3.57, -6.21, 31.13], [-4.78, -7.49, 30.87], [-2.31, -4.91, 30.1], [-3.75, -6.39, 29.29], [-4.97, -7.65, 29.06], [-2.01, -6.65, 28.73], [-4.73, -9.44, 28.57], [-3.29, -7.98, 27.81], [-1.89, -6.58, 26.89], [-4.59, -9.27, 26.74], [-3.61, -6.27, 26.31], [-4.82, -7.55, 26.3], [-2.19, -5.02, 25.51], [0.03, -8.6, 36.02], [-4.43, -1.0, 35.78], [-1.61, -8.24, 35.94], [-2.78, -9.49, 35.58], [-0.33, -6.94, 34.81], [-1.81, -8.47, 34.04], [-3.02, -9.71, 33.73], [-0.08, -8.71, 33.48], [-4.74, -1.3, 33.2], [-1.33, -10.0, 32.44], [0.12, -8.51, 31.66], [-4.55, -1.11, 31.41], [-1.61, -8.25, 31.13], [-2.82, -9.53, 30.87], [-0.35, -6.95, 30.1], [-1.79, -8.44, 29.31], [-3.0, -9.71, 29.06], [-0.06, -8.69, 28.73], [-4.72, -1.28, 28.55], [-1.35, -10.03, 27.8], [0.04, -8.59, 26.91], [-4.63, -1.14, 26.61], [-1.68, -8.33, 26.37], [-2.91, -9.59, 26.3], [-0.32, -7.05, 25.43], [0.03, -0.45, 36.02], [-2.47, -3.04, 35.78], [-1.61, -0.09, 35.94], [-2.78, -1.34, 35.58], [1.63, -8.98, 34.81], [-1.81, -0.31, 34.04], [-3.02, -1.55, 33.73], [-0.08, -0.55, 33.48], [-2.78, -3.34, 33.2], [-1.33, -1.85, 32.44], [-7.73, -0.35, 31.66], [-2.59, -3.15, 31.41], [-1.61, -0.09, 31.13], [-2.82, -1.37, 30.87], [1.61, -8.99, 30.1], [-1.8, -0.28, 29.31], [-3.01, -1.55, 29.05], [-0.06, -0.53, 28.74], [-2.75, -3.32, 28.56], [-1.34, -1.88, 27.78], [0.02, -0.38, 26.88], [-2.64, -3.21, 26.63], [-1.69, -0.16, 26.34], [-2.9, -1.43, 26.27], [1.6, -8.97, 25.47]], "largest_force_eV_per_A": 0.062}, "run_times": ["structure search with the learned potential PET-MAD and D3 (215 atoms): 550 s on 16 vCPUs (AMD EPYC).", "r²SCAN+rVV10 potentials and edges of a bulk crystal in our DFT code (5 atoms): 6 s on 16 vCPUs (AMD EPYC).", "HSE06 band edges of a bulk crystal in our DFT code (5 atoms): 7 s on 16 vCPUs (AMD EPYC).", "r²SCAN+rVV10 relaxation of a slab in our DFT code, 7 runs (90 to 215 atoms): 84 to 1,818 s each on 16 vCPUs (AMD EPYC, Intel Xeon).", "r²SCAN+rVV10 single point of a slab in our DFT code, 7 runs (90 to 215 atoms): 63 to 609 s each on 16 vCPUs (AMD EPYC, Intel Xeon)."]}